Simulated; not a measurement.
{"series": "Adsorption of SiH2Cl2 on monoclinic ZrO₂(-111), beyond DFT", "what_changes": "how the surface is ended", "about": "These values are gathered from the members' own records, and the series may have further members that aren't given here. A pair of members is compared in the methods that have both. The methods disagree on it if two put it in opposite orders, each by more than any stated margin, and it's otherwise too close to tell if one is within that margin. Signs are counted likewise. A percentage is null where the mean size is within the margin. Agreement between methods doesn't show that they're right.", "quantities": [{"quantity": "adsorption energy, in eV", "methods_and_checks": ["Plane-wave PAW DFT, with one adsorbate in a periodic slab's cell. A learned potential proposed the poses, r²SCAN+rVV10 relaxed the best, and the other functionals took its lowest structure, which they relaxed again on metals and left as it was elsewhere, so another form may be lower in them. Each value is for the lowest structure found in which the adsorbate stays whole, counted from the clean slab and the free adsorbate, and is negative for binding. A member that reacted in every start, or in effect in its lowest structure, is missing. Reactions weren't searched for and no barrier was calculated, so a member with no remark on a lower product may be only metastable too. Members can also differ in their cell, as each one's coverage shows, and unlike surfaces in their slab's thickness and in how fully they're ended. The methods beyond DFT are single points on r²SCAN+rVV10's structures. The RPA takes the whole slab and PBEsol's orbitals, and rSE adds renormalised single excitations. A CCSD(T)-corrected value is RPA+rSE's on the slab, or failing that r²SCAN+rVV10's, plus CCSD(T)'s difference from it on a capped cluster."], "members": [{"member": "bare monoclinic ZrO₂(-111)", "note": "0.8 per nm²; Si bonded to the surface's O at 1.64 Å; the search also met a lower product of a reaction, at -2.72 eV in r²SCAN+rVV10; in r²SCAN+rVV10 its class is unchecked against measurements; in RPA+rSE its class is unchecked against measurements", "RPA+rSE": -1.41, "RPA": -1.23, "r²SCAN+rVV10": -1.53, "rev-vdW-DF2": -1.21, "RPBE-D3": -1.02, "HSE06-D3": -1.76, "ωB97M-V": -1.6}, {"member": "hydroxylated monoclinic ZrO₂(-111), with 4.5 bridging OH per nm²", "note": "0.8 per nm²; Si bonded to the surface's O at 1.79 Å, hydrogen-bonded, with 1 Zr–O bond of the slab opened; the search also met a lower product of a reaction, at -1.94 eV in r²SCAN+rVV10; in r²SCAN+rVV10 its class is unchecked against measurements; in RPA+rSE its class is unchecked against measurements", "RPA+rSE": -1.59, "RPA": -1.49, "r²SCAN+rVV10": -1.85, "rev-vdW-DF2": -1.5, "RPBE-D3": -1.36, "HSE06-D3": -2.18, "ωB97M-V": -1.9}], "agreement": {"margin": 0.05, "all methods": {"on_each_member's_sign": {"agree": 2, "disagree": 0}, "on_each_pair's_order": {"agree": 1, "disagree": 0}}, "RPA against RPA+rSE": {"on_each_member's_sign": {"agree": 2, "disagree": 0}, "on_each_pair's_order": {"agree": 1, "disagree": 0}, "mean_difference": 0.14, "mean_absolute_difference_as_percent_of_the_mean_size": 9.3, "mean_absolute_difference_in_changes_between_members_as_percent_of_their_mean_size": 44.4}, "r²SCAN+rVV10 against RPA+rSE": {"on_each_member's_sign": {"agree": 2, "disagree": 0}, "on_each_pair's_order": {"agree": 1, "disagree": 0}, "mean_difference": -0.19, "mean_absolute_difference_as_percent_of_the_mean_size": 12.7, "mean_absolute_difference_in_changes_between_members_as_percent_of_their_mean_size": 77.8}, "rev-vdW-DF2 against RPA+rSE": {"on_each_member's_sign": {"agree": 2, "disagree": 0}, "on_each_pair's_order": {"agree": 1, "disagree": 0}, "mean_difference": 0.145, "mean_absolute_difference_as_percent_of_the_mean_size": 9.7, "mean_absolute_difference_in_changes_between_members_as_percent_of_their_mean_size": 61.1}, "RPBE-D3 against RPA+rSE": {"on_each_member's_sign": {"agree": 2, "disagree": 0}, "on_each_pair's_order": {"agree": 1, "disagree": 0}, "mean_difference": 0.31, "mean_absolute_difference_as_percent_of_the_mean_size": 20.7, "mean_absolute_difference_in_changes_between_members_as_percent_of_their_mean_size": 88.9}, "HSE06-D3 against RPA+rSE": {"on_each_member's_sign": {"agree": 2, "disagree": 0}, "on_each_pair's_order": {"agree": 1, "disagree": 0}, "mean_difference": -0.47, "mean_absolute_difference_as_percent_of_the_mean_size": 31.3, "mean_absolute_difference_in_changes_between_members_as_percent_of_their_mean_size": 133.3}, "ωB97M-V against RPA+rSE": {"on_each_member's_sign": {"agree": 2, "disagree": 0}, "on_each_pair's_order": {"agree": 1, "disagree": 0}, "mean_difference": -0.25, "mean_absolute_difference_as_percent_of_the_mean_size": 16.7, "mean_absolute_difference_in_changes_between_members_as_percent_of_their_mean_size": 66.7}}}]}